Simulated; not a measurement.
{"reaction": "Co(iPr-amd)2 + CH3 → Co(CH3CH(CH3)NC(CH3)NC(CH3)CH3)(iPr-amd) + CH4", "what": "Abstraction in the gas: CH3 takes H from C.", "abbreviations": {"iPr-amd": "N,N'-diisopropylacetamidinate, C8H17N2"}, "about": "One reaction of two uncharged molecules in the gas. The first is a precursor for atomic layer or chemical vapour deposition, a fragment of one or the product of its earlier exchanges, and the other a co-reactant, etchant, by-product or radical that it may meet. Such reactions run where doses overlap, and are only analogues of those on a surface. The reaction was listed by rule, so the same pair may react faster in another way, and its molecules may never have been made. Each is taken as a monomer, though some, such as BH3 and many of Al's, dimerise. Formulas show which atoms are joined, and no multiple bonds.", "method": {"program": "PySCF 2.15.1, in Gaussian basis sets with density fitting. Elements beyond Kr have scalar-relativistic core potentials, and lighter ones no relativity.", "search": "The learned potential OrbMol-v2 searched each molecule's shapes, conformers and spins. It sought the path from random guesses with the bonds half made, and by drawing the free molecules together, and followed each saddle down on both sides. Isomers of one complex are taken to interconvert freely.", "structures": "The lowest few forms of each molecule and the lowest path's saddles were relaxed in ωB97X-D3(BJ), in def2-TZVP with def2-SVP on C and H. So were that path's intermediates, and the reactants' complex and the deepest one where the potential binds them by over 34 kJ/mol, in one whole spin. That functional also gave the harmonic vibrations (by finite differences), the dipoles, the Mayer bond orders and the Hirshfeld charges, whose free atoms are spherical, spin-restricted Hartree–Fock ones.", "energies": "Single points on those structures in def2-TZVPD, with no counterpoise correction. ωB97M-V is the main method, and each molecule has the spin that is lowest in it. Open shells are unrestricted, and so is a singlet saddle, pair's complex or molecule with a partly filled d shell, where ωB97X-D3(BJ) finds that lower. Those states were tested for stability only in that functional, from which the others start. The d⁰ molecules of Cr, Ru and Os were tested too, unless a doubt says otherwise, but are taken as open shells only where all four functionals prefer that by 8 kJ/mol or more, since exact exchange favours it. Other singlet molecules are restricted and untested. r²SCAN has no exact exchange, and usually puts barriers too low. Spin–orbit coupling is left out, but for the levels of free O, OH and halogen atoms, which are from separate first-order PBE0 runs in our DFT code.", "thermal_terms": "Ideal gases at 1 bar, of rigid rotors with unscaled harmonic vibrations, each in one conformer. The entropy of modes under about 100 cm⁻¹ is damped by Grimme's formula. All the methods share these terms."}, "known_errors": ["Against measurements on small molecules, ωB97M-V missed three of our five marks. Its reaction enthalpies are off by 7 kJ/mol on average (8%) in 27 cases with no transition metal, which passed, and by 20 (24%) in 14 with one, which missed. Its 16 rates of abstraction are off threefold on average, which passed. Its 12 other rates are off twentyfold, and their changes between like cases by 106%, which missed. The worst are its only two of transition metals: Ti(NMe2)4 with NH3 is ten million times too slow, for no known reason, and Fe(CO)4 with H2, which changes spin, 20,000 times too fast. Its 20 activation energies are off by 7 kJ/mol (42%), which missed. In that order CCSD(T), which lacks that Ti case, is off by 6%, 16%, elevenfold, eightfold and 21%. Four more cases have no calculated rate. Nearly all the rates are of silanes and germanes, and none is of Mo, W, Ru, Rh or Ir, nor of an exchange between centres, a silylation, an addition to an oxo or a transfer of O.", "In 47 random cases with a rate, most of them small, a separate search from other random starts gave one over ten times higher in 1 (2%), by 300,000 times, and over ten times lower in 2.", "DFT refines only the potential's lowest saddle for a stage, unless that fails. "], "molecules": {"Co(iPr-amd)2": {"spin": "quartet", "reacting_bonds": ["C–H 1.11 Å, order 0.91"], "charges_e": ["Co +0.34", "C -0.00"], "dipole_D": 0.41, "symmetry_number": 1}, "CH3": {"spin": "doublet", "dipole_D": 0.0, "symmetry_number": 6}, "Co(CH3CH(CH3)NC(CH3)NC(CH3)CH3)(iPr-amd)": {"spin": "triplet", "other_spins_over_it_kJ_mol": {"quintet": {"ωB97M-V": 32.6, "PW6B95-D3(BJ)": 29.5, "PBE0-D3(BJ)": 23.0, "r²SCAN-D4": 49.7}}, "charges_e": ["Co +0.24"], "dipole_D": 1.57, "symmetry_number": 1}, "CH4": {"spin": "singlet", "reacting_bonds": ["C–H 1.10 Å, order 1.00"], "dipole_D": 0.0, "symmetry_number": 12}}, "reaction_enthalpy_at_298_K_kJ_mol": {"ωB97M-V": -95.0, "PW6B95-D3(BJ)": -109.1, "PBE0-D3(BJ)": -96.1, "r²SCAN-D4": -122.2, "range": "27.2 kJ/mol, 26% of their mean size", "signs": "agree"}, "of_which_zero_point_kJ_mol": 6.6, "reaction_entropy_at_298_K_J_mol_K": -22.4, "ωB97M-V_reaction_free_energy_at_1_bar_kJ_mol": {"100 °C": -86.9, "200 °C": -84.9, "300 °C": -82.9, "400 °C": -80.9}, "paths": [{"whole_spin": "triplet", "tries": 224, "path": "The lowest found, which DFT didn't confirm whole, so it has no rate. A lower one may exist.", "stages": [{"no_saddle_in_DFT": "The potential has one between the reactants' complex and the products' complex. Its run crashed, or ran out of time or memory."}]}], "doubts": ["Some of these results are doubtful; see the notes after them."], "notes_on_the_results": {"doubts": ["Co(CH3CH(CH3)NC(CH3)NC(CH3)CH3)(iPr-amd) mixes spins (⟨S²⟩ is 2.30 in ωB97M-V, for 2), so one determinant describes it poorly, and nothing was projected out.", "A triplet complex that the potential found has no finished relaxation in DFT, and isn't listed."]}, "run_times": ["search over shapes, conformers and spins, with the learned potential OrbMol-v2, 2 runs (54 to 55 atoms): 891 to 1,351 s each on 16 vCPUs (AMD EPYC).", "a molecule's relaxations in PySCF, with no result as it passed its time limit, 2 runs: 60,004 s each on 32 vCPUs (AMD EPYC, Intel Xeon).", "ωB97X-D3(BJ) relaxations and vibrations, and single points in four functionals, in PySCF, 2 runs (54 to 55 atoms): 43,098 to 53,884 s each on 60 vCPUs (AMD EPYC, Intel Xeon).", "search over shapes, conformers and spins, with the learned potential OrbMol-v2, 2 runs (4 to 5 atoms): 9 to 13 s each on 4 vCPUs (AMD EPYC, Intel Xeon).", "ωB97X-D3(BJ) relaxations and vibrations, and single points in four functionals, in PySCF, 2 runs (4 to 5 atoms): 15 to 17 s each on 4 vCPUs (AMD EPYC).", "search for a reaction's path, with the learned potential OrbMol-v2 (59 atoms): 6,911 s on 16 vCPUs (AMD EPYC).", "a saddle search in PySCF, with no result as it passed its time limit: 60,004 s on 32 vCPUs (Intel Xeon).", "a complex's relaxation in PySCF, with no result as it passed its time limit: 60,004 s on 32 vCPUs (AMD EPYC).", "search for a reaction's path, with the learned potential OrbMol-v2 (59 atoms): 1,866 s on 32 vCPUs (Intel Xeon)."]}